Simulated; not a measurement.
{"formula": "LiGdP2S6", "space_group": "P-1", "property": "effective masses", "method": {"name": "r²SCAN without spin–orbit coupling or phonons, as the bare bands' conductivity masses, averaged over each edge's carriers at 300 K", "program": "The DFT code and BoltzTraP2 26.3.1"}, "notes": ["A carrier's mass is the harmonic mean over directions.", "The distance to the next band is the least at one k-point, among the states within 0.1 eV of the edge.", "A density-of-states mass is that of one band with both spins which would hold as many carriers.", "Spin–orbit coupling on its heavy atoms can change the masses markedly.", "The moments are held in their order, which a real crystal may have lost at 300 K. Another order, even of nearly the same energy, can halve or double a heavy mass.", "Values are capped at 50 mₑ. A heavier mass is only rough, and the interpolation's noise can make it far too light.", "Coordinates of k are in the reciprocal axes of the conventional cell.", "The remaining notes are on the crystal's structure and ground state.", "The gap in r²SCAN is typically 20 to 30% too narrow, by our tests.", "r²SCAN can choose the wrong magnetic order, or give one to a crystal that really has none."], "caution": "Some of these results are doubtful; see the notes after them.", "values": {"electron_mass_mₑ": "over 50", "electron_masses_by_direction_mₑ": {"at 10° from [01−1]": 36, "at 19° from the normal to the bc plane": "over 50", "at 22° from [111]": "over 50"}, "electron_density_of_states_mass_mₑ": 19, "effective_density_of_conduction_states_at_300_K_per_cm3": 2.1e+21, "conduction_bottom_at": "zone-boundary point k = (0.5, 0, 0)", "distance_to_the_next_conduction_band_of_its_spin_eV": 0.0, "distance_to_the_conduction_bottom_of_the_other_spin_eV": 0.17, "hole_mass_mₑ": 2.2, "hole_masses_by_direction_mₑ": {"at 16° from [110]": 1.2, "at 9° from [1−10]": 2.6, "at 12° from c": 7.1}, "hole_density_of_states_mass_mₑ": 1.9, "effective_density_of_valence_states_at_300_K_per_cm3": 6.4e+19, "valence_top_at": "zone-boundary point k = (0.5, 0, 0.5)", "distance_to_the_next_valence_band_of_its_spin_eV": 0.19, "distance_to_the_valence_top_of_the_other_spin_eV": 0.04}, "structure": {"cell": {"a": 6.877, "b": 7.153, "c": 9.159, "alpha": 88.75, "beta": 86.83, "gamma": 84.73}, "sites": [["Li", "2i", 0.0407, 0.1581, 0.1425], ["Gd", "2i", 0.4793, 0.624, 0.2558], ["P", "2i", 0.1433, 0.546, 0.5294], ["P", "2i", 0.4308, 0.8975, 0.9348], ["S", "2i", 0.1358, 0.5477, 0.752], ["S", "2i", 0.172, 0.7933, 0.4297], ["S", "2i", 0.2006, 0.8273, 0.069], ["S", "2i", 0.3433, 0.3368, 0.4557], ["S", "2i", 0.3589, 0.3251, 0.0634], ["S", "2i", 0.3603, 0.0173, 0.7443]], "relaxed_in": "r²SCAN", "starting_structure": "a guess, made by putting other elements into another crystal's structure, and relaxing or resizing it with learned potentials"}, "ground_state": {"method": "r²SCAN", "program": "dft", "energy_above_hull_meV_per_atom": 0, "magnetic_order": "ferromagnetic", "kind_of_order_is_decided_in_this_method": false}, "notes_on_the_results": {"notes": ["Electrons, whose edge lies at the zone-boundary point k = (0.5, 0, 0): 35.5 mₑ at 10° from [01−1], 120 at 19° from the normal to the bc plane and 130 at 22° from [111], with a harmonic mean of 68. Their density-of-states mass, that of one band with both spins which would hold as many carriers as all their valleys do, is 19.0 mₑ. At the edge's own wavevector, the next band of its spin lies 0.06 eV higher. Among the states within 0.1 eV of the edge, that vertical distance falls to zero. The other spin's edge lies about 0.17 eV higher.", "HSE06 puts the conduction bottom at zone-boundary point k = (0.5, 0, 0.5), so the electrons' masses may differ from these.", "The conduction bottom is probably gadolinium's empty 4f level, as it chiefly was in 161 of the 162 similar crystals with such heavy electrons whose edges we analysed. The electrons' masses then depend strongly on where that level falls, and in one repeat a second code's was nearly three times as heavy.", "The interpolation failed our checks on a uniform k-mesh of 140 points, so these masses are from one of 336, with any finer points near the band edges.", "A check of the slopes at some points suggests that the interpolation makes the electrons about 8% too heavy.", "The remaining notes are on the crystal's structure and ground state.", "The magnetic order is undecided, since the lowest states are too close to rank with confidence."], "on_the_method": {"known_error": "We have no test on magnets or on bands as narrow as its electrons', whose masses depend strongly on the functional, and whose real carriers often hop as small polarons."}}, "run_times": {"this_property": ["r²SCAN single point with band energies, 13 runs (20 atoms, 96 k-points, spin-polarised): from 23 s (bands at 71 k-points) to 2.2 min (bands at 381 k-points) on 16 vCPUs, summing to 14 min.", "BoltzTraP2, band interpolation and Boltzmann transport (20 atoms, 21 bands, 601 irreducible k-points): 10 s on 4 vCPUs (Intel Xeon).", "BoltzTraP2, band interpolation and Boltzmann transport (20 atoms, 21 bands, 1,761 irreducible k-points): 2.4 min on 32 vCPUs (AMD EPYC).", "Together these used 5.0 vCPU-hours."]}}